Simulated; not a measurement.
{"material": "F-43m AlSb(111)B on R-3 MgTiO₃(0001)", "family": "junctions of semiconductors and insulators", "design": {"substrate": "MgTiO3", "film": "AlSb", "fit": 1}, "method": "One abrupt interface between two stoichiometric slabs in vacuum, at 0 K, with the film strained to the substrate. Indices are on the axes of each space group's standard setting. Each crystal was relaxed beforehand in r²SCAN+rVV10 in VASP. The learned potential PET-MAD ranked its faces and endings, and with D3 chose the arrangement, and but for magnetic metals and some other magnets set the film's thinning and inner displacements and each slab's far face, which DFT holds as they are. r²SCAN+rVV10 in our DFT code (PAW, 480 eV, dipole correction) relaxed up to 6 Å on each side of the interface, and the same atoms of each slab alone, for up to three pairs of endings. The values are those of the pair with the highest work of separation less the cost of its two cuts, which is the potential's less what the bare slabs gain in DFT. Band edges are those of the unstrained bulk crystals in HSE06, plus any spin–orbit shift from r²SCAN in VASP, lined up by the atoms' potentials in each slab's middle, and followed to the interface along any field there.", "check_against_measurements": {"summary": "The valence offsets were compared with published measurements on 103 pairs, whatever face was measured, and the conduction offsets on 40, many of them derived from measured gaps. They were 0.91 and 0.93 eV off (root mean square). Half of the valence offsets were within 0.38 eV, but 19 missed by over 1 eV, and the worst by 3.9 eV. Sorted afterwards, those with a face that is said to be made neutral by a partly filled plane, or with a warning of a field, did no better than predicting no change, and those with a gap of over 6 eV were about 1.2 eV off. The work and the dipole are unchecked. About a fifth of the library was added after this comparison: most of its magnets, ordered alloys and semimetals, every crystal of over 24 atoms, and those with Pr, Nd or a noble gas.", "properties": {"valence offset": {"bar": "missed, with a mean error in a change of 0.92 eV, against a bar of 0.35 and 1.76 for predicting no change", "least_change_taken_as_resolved": "0.95 eV"}, "conduction offset": {"bar": "missed, with a mean error in a change of 0.70 eV, against a bar of 0.35 and 1.42 for predicting no change", "least_change_taken_as_resolved": "0.95 eV"}}}, "known_limit": "Our DFT code often warns that a k-mesh, which is shifted off Γ, lacks the crystal's symmetry. For 107 bulk crystals with that warning, the HSE06 gaps were within 0.1 eV of VASP's. Its effect on the slabs is untested.", "warnings": ["Nothing tests how far the two crystals would react in time, or whether this interface could be grown. Other faces, endings or oxygen contents can give very different values."], "caution": "Some of these results are doubtful; see the notes after them.", "substrate": {"formula": "MgTiO3", "space_group": "R-3", "lattice_lengths_A": [5.045, 5.045, 13.805], "face": "(0001)", "cells_in_the_ending": 1, "outer_planes_before_relaxing": "Mg, O₃ at 0.9 Å, Ti at 1.7 Å, Ti at 2.3 Å", "on_the_relaxed_bare_face": "each element's outermost atom lies at a depth of 0.0 Å for Mg, 0.3 Å for O and 1.1 Å for Ti", "hse06_gap_eV": 5.27, "r2scan_rvv10_gap_without_spin_orbit_coupling_eV": 4.02, "spin_orbit_coupling_included": false, "bare_ionisation_energy_eV": 6.84, "bare_electron_affinity_eV": 1.57}, "film": {"formula": "AlSb", "space_group": "F-43m", "lattice_lengths_A": [6.165, 6.165, 6.165], "face": "(111)B", "cells_in_the_ending": 4, "outer_planes_before_relaxing": "Al, Sb₄ at 2.7 Å", "on_the_relaxed_bare_face": "each element's outermost atom lies at a depth of 0.0 Å for Al and 0.8 Å for Sb", "note": "The lattice lengths are the unstrained crystal's, and the bare levels the strained film's.", "hse06_gap_eV": 1.55, "r2scan_rvv10_gap_without_spin_orbit_coupling_eV": 1.45, "spin_orbit_coupling_included": true, "bare_ionisation_energy_eV": 4.83, "bare_electron_affinity_eV": 3.28}, "fit": "4 cells of AlSb(111)B on 3 of MgTiO₃(0001), with [10-1] along [10-10], in 66.1 Å² and 176 atoms; the film is strained by +0.2% and +0.2% in the plane and −0.1% along its normal", "values": {"valence_offset_eV": 4.42, "conduction_offset_eV": 0.71, "work_of_separation_J_per_m2": 1.5, "shortest_distance_across_A": 1.81, "interface_dipole_eV": 2.42, "alignment": "staggered (type II), with the lower conduction edge in MgTiO₃ and the higher valence edge in AlSb"}, "standard_errors": {}, "definitions": {"valence_offset_eV": "The film's valence edge less the substrate's.", "conduction_offset_eV": "The film's conduction edge less the substrate's.", "work_of_separation_J_per_m2": "The energy to part the interface into two relaxed slabs, with the film still strained.", "shortest_distance_across_A": "The shortest distance between an atom of the substrate and one of the film.", "interface_dipole_eV": "How far joining raises the film's levels against the substrate's, from where a common vacuum level puts them."}, "search": ["the learned potential PET-MAD, with D3's dispersion, relaxed 32 placings of 2 pairs of endings, and has a work of separation of 1.51 J/m² for this one", "MgTiO₃ ends, before relaxing and in one cell of its face, in Mg, O₃ at 0.9 Å, Ti at 1.7 Å, Ti at 2.3 Å", "AlSb(111)B is made neutral by a partly filled outer plane, and ends, before relaxing and in 4 cells of its face, in Al, Sb₄ at 2.7 Å"], "other_endings": ["in the same DFT with AlSb ending in Sb₃, Al₄ at 0.9 Å, which ranks 1.38 J/m² behind: valence offset +1.17 eV, conduction offset −2.54 eV, dipole −0.11 eV and work of separation 0.32 J/m², with a bare ionisation energy of 5.56 eV for AlSb and Sb–Mg nearest across (its joined cell's furthest atom, of Al, moved 0.73 Å; less sure, for a field in a slab, next to no gap in the joined cell and states deep in a bare slab's gap)"], "bonding": "shortest distance across 1.81 Å (Al–O, the film's atom first); contacts within 1.17 times their covalent radii and 0.7 Å of both atoms' shortest: Al–O 4.5 per nm² at 1.81 Å, Sb–Mg 4.5 per nm² at 2.83–2.84 Å", "structure": {"cell_A": [[0.0, 8.738, 0.0], [-7.567, -4.369, 0.0], [0.0, 0.0, 56.0]], "symbols": "Mg O O O Ti Ti O O O Mg Mg O O O Ti Ti O O O Mg Mg O O O Ti Ti O O O Mg Mg O O O Ti Ti O O O Mg Mg O O O Ti Ti O O O Mg Mg O O O Ti Ti O O O Mg Mg O O O Ti Ti O O O Mg Mg O O O Ti Ti O O O Mg Mg O O O Ti Ti O O O Mg Mg O O O Ti Ti O O O Mg Mg O O O Ti Ti O O O Mg Mg O O O Ti Ti O O O Mg Al Al Al Sb Sb Sb Sb Al Al Al Al Sb Sb Sb Sb Al Al Al Al Sb Sb Sb Sb Al Al Al Al Sb Sb Sb Sb Al Al Al Al Sb Sb Sb Sb Al Al Al Al Sb Sb Sb Sb Al Al Al Al Sb Sb Sb Sb Al", "substrate_atoms": 120, "positions_from_the_learned_potential_A": [[-5.05, -0.0, 7.38], [-3.41, 2.73, 7.71], [-0.98, 1.59, 7.71], [-3.18, 0.05, 7.71], [-5.05, 2.91, 8.53], [-2.53, 1.46, 9.04], [-4.2, 1.59, 9.91], [-6.61, 2.84, 9.9], [-4.32, 4.31, 9.9], [-2.52, 4.37, 10.86], [-5.04, 2.91, 11.4], [-0.84, 1.29, 12.32], [-3.51, 0.08, 12.32], [-3.22, 2.99, 12.32], [-2.52, 1.46, 13.12], [-2.52, 4.37, 13.74], [-1.68, 0.17, 14.54], [-4.06, 1.37, 14.54], [-1.83, 2.83, 14.54], [-5.04, 2.91, 15.44], [-2.52, 1.46, 16.03], [-5.89, 4.2, 16.92], [-3.51, 3.0, 16.92], [-5.74, 1.54, 16.92], [-5.04, 0.0, 17.73], [-5.04, 2.91, 18.34], [-6.73, 3.08, 19.14], [-4.06, 4.28, 19.14], [-4.35, 1.37, 19.14], [-2.53, 1.45, 20.01], [-5.05, -0.04, 20.6], [-3.38, 2.76, 21.52], [-1.0, 1.56, 21.57], [-3.25, 0.08, 21.54], [-5.05, 2.91, 22.2], [-2.51, 1.44, 22.92], [-4.27, 1.59, 23.89], [-6.56, 2.9, 23.88], [-4.28, 4.23, 23.88], [-2.34, 4.44, 24.55], [-0.0, -0.0, 7.38], [-5.94, -1.64, 7.71], [-3.5, 5.96, 7.71], [-5.71, 4.42, 7.71], [-0.0, 2.91, 8.53], [-5.05, -2.91, 9.04], [-6.72, -2.78, 9.91], [-1.57, 2.84, 9.9], [-6.85, -0.06, 9.9], [-5.05, 0.0, 10.86], [-0.0, 2.91, 11.4], [-3.36, 5.66, 12.32], [-6.03, 4.45, 12.32], [-5.74, -1.37, 12.32], [-5.04, 5.82, 13.12], [-5.04, -0.0, 13.74], [-4.2, 4.53, 14.54], [-6.58, -3.0, 14.54], [-4.35, -1.54, 14.54], [-0.0, 2.91, 15.44], [-5.04, 5.82, 16.03], [-0.84, 4.2, 16.92], [-6.03, -1.37, 16.92], [-0.7, 1.54, 16.92], [-7.57, 4.37, 17.73], [-0.0, 2.91, 18.34], [-1.68, 3.08, 19.14], [-6.58, -0.08, 19.14], [-6.87, -2.99, 19.14], [-5.04, 5.82, 20.01], [-0.03, 0.03, 20.6], [-5.9, -1.65, 21.57], [-3.49, 5.87, 21.54], [-5.75, 4.43, 21.51], [-7.56, -1.46, 22.49], [-5.03, -2.9, 22.91], [-6.66, -2.8, 23.74], [-1.61, 2.8, 23.74], [-6.85, -0.01, 23.74], [-5.07, -0.2, 24.55], [-2.53, 4.37, 7.38], [-0.89, 7.1, 7.71], [-6.02, 1.59, 7.71], [-0.66, 4.42, 7.71], [-2.53, -1.46, 8.53], [-0.0, 5.82, 9.04], [-1.67, 5.96, 9.91], [-4.09, -1.53, 9.9], [-1.8, -0.06, 9.9], [-0.0, 0.0, 10.86], [-2.52, -1.46, 11.4], [-5.89, 1.29, 12.32], [-0.98, 4.45, 12.32], [-0.7, 7.36, 12.32], [-7.57, 1.46, 13.12], [-0.0, 8.74, 13.74], [-6.73, 0.17, 14.54], [-1.54, 5.74, 14.54], [-6.87, 2.83, 14.54], [-2.52, 7.28, 15.44], [-7.57, 1.46, 16.03], [-3.36, -0.17, 16.92], [-0.98, 7.37, 16.92], [-3.22, 5.91, 16.92], [-2.52, 4.37, 17.73], [-2.52, 7.28, 18.34], [-4.2, -1.29, 19.14], [-1.54, -0.08, 19.14], [-1.83, 5.74, 19.14], [-0.0, 5.83, 20.01], [-2.49, 4.38, 20.6], [-0.82, 7.14, 21.54], [-6.01, 1.55, 21.51], [-0.67, 4.45, 21.58], [-2.52, 7.28, 22.38], [-0.02, 5.82, 22.91], [-1.63, 6.0, 23.68], [-4.07, -1.59, 23.68], [-1.86, -0.05, 23.67], [-0.15, 0.12, 24.55], [-7.47, -1.62, 48.57], [-3.97, 5.09, 48.58], [-7.47, 3.07, 48.58], [-1.26, 5.09, 48.49], [-4.89, -1.21, 48.62], [-1.55, 0.73, 48.62], [-4.89, 2.65, 48.62], [-1.27, 5.1, 45.78], [-5.05, -1.46, 45.93], [-1.27, 0.73, 45.93], [-5.05, 2.91, 45.93], [-2.54, -1.44, 44.98], [-6.29, 0.73, 44.98], [-2.54, 2.9, 44.98], [-6.31, -3.64, 45.0], [-2.53, 7.27, 42.32], [-6.31, 0.72, 42.32], [-2.53, 2.9, 42.32], [-6.31, 5.09, 42.32], [-3.79, 0.72, 41.44], [-0.01, 7.27, 41.44], [-3.79, 5.08, 41.44], [-0.01, 2.9, 41.44], [-3.79, 0.72, 38.77], [-0.01, 7.27, 38.77], [-3.79, 5.09, 38.77], [-0.01, 2.9, 38.77], [-5.05, 2.9, 37.88], [-1.27, 0.72, 37.88], [-5.05, -1.47, 37.88], [-1.27, 5.08, 37.88], [-5.05, 2.9, 35.21], [-1.27, 0.72, 35.21], [-5.05, -1.47, 35.21], [-1.27, 5.09, 35.21], [-6.31, 5.08, 34.33], [-2.53, 2.9, 34.33], [-6.31, 0.72, 34.33], [-2.53, 7.27, 34.33], [-6.31, 5.09, 31.66], [-2.53, 2.9, 31.66], [-6.31, 0.72, 31.66], [-2.53, 7.27, 31.66], [-0.0, 2.9, 30.8], [-3.8, 5.1, 30.78], [-0.01, 7.25, 30.77], [-3.77, 0.72, 30.78], [-0.01, 2.91, 28.12], [-3.78, 5.22, 28.09], [-0.12, 7.22, 28.08], [-3.69, 0.66, 28.08], [-1.32, 5.02, 27.15], [-5.09, -1.38, 27.15], [-1.18, 0.72, 27.15], [-5.05, 2.91, 27.42], [-5.04, 2.91, 24.85]], "relaxed_positions_A": [[-5.05, -0.0, 7.38], [-3.41, 2.73, 7.71], [-0.98, 1.59, 7.71], [-3.18, 0.05, 7.71], [-5.05, 2.91, 8.53], [-2.53, 1.46, 9.04], [-4.2, 1.59, 9.91], [-6.61, 2.84, 9.9], [-4.32, 4.31, 9.9], [-2.52, 4.37, 10.86], [-5.04, 2.91, 11.4], [-0.84, 1.29, 12.32], [-3.51, 0.08, 12.32], [-3.22, 2.99, 12.32], [-2.52, 1.46, 13.12], [-2.52, 4.37, 13.74], [-1.68, 0.17, 14.54], [-4.06, 1.37, 14.54], [-1.83, 2.83, 14.54], [-5.04, 2.91, 15.44], [-2.52, 1.46, 16.03], [-5.89, 4.2, 16.92], [-3.51, 3.0, 16.92], [-5.74, 1.54, 16.92], [-5.04, 0.0, 17.73], [-5.04, 2.91, 18.34], [-6.73, 3.08, 19.14], [-4.06, 4.28, 19.14], [-4.35, 1.37, 19.14], [-2.53, 1.45, 20.04], [-5.06, -0.04, 20.64], [-3.39, 2.76, 21.51], [-1.0, 1.57, 21.57], [-3.25, 0.08, 21.54], [-5.05, 2.91, 22.21], [-2.51, 1.45, 22.93], [-4.27, 1.6, 23.87], [-6.57, 2.9, 23.87], [-4.29, 4.24, 23.87], [-2.34, 4.45, 24.6], [-0.0, -0.0, 7.38], [-5.94, -1.64, 7.71], [-3.5, 5.96, 7.71], [-5.71, 4.42, 7.71], [-0.0, 2.91, 8.53], [-5.05, -2.91, 9.04], [-6.72, -2.78, 9.91], [-1.57, 2.84, 9.9], [-6.85, -0.06, 9.9], [-5.05, 0.0, 10.86], [-0.0, 2.91, 11.4], [-3.36, 5.66, 12.32], [-6.03, 4.45, 12.32], [-5.74, -1.37, 12.32], [-5.04, 5.82, 13.12], [-5.04, 0.0, 13.74], [-4.2, 4.53, 14.54], [-6.58, -3.0, 14.54], [-4.35, -1.54, 14.54], [0.0, 2.91, 15.44], [-5.04, 5.82, 16.03], [-0.84, 4.2, 16.92], [-6.03, -1.37, 16.92], [-0.7, 1.54, 16.92], [-7.57, 4.37, 17.73], [0.0, 2.91, 18.34], [-1.68, 3.08, 19.14], [-6.58, -0.08, 19.14], [-6.87, -2.99, 19.14], [-5.04, 5.82, 20.04], [-0.03, 0.03, 20.64], [-5.91, -1.65, 21.57], [-3.49, 5.88, 21.54], [-5.74, 4.42, 21.51], [-7.57, -1.46, 22.51], [-5.04, -2.9, 22.93], [-6.68, -2.81, 23.73], [-1.61, 2.82, 23.73], [-6.84, -0.02, 23.73], [-5.07, -0.2, 24.61], [-2.53, 4.37, 7.38], [-0.89, 7.1, 7.71], [-6.02, 1.59, 7.71], [-0.66, 4.42, 7.71], [-2.53, -1.46, 8.53], [-0.0, 5.82, 9.04], [-1.67, 5.96, 9.91], [-4.09, -1.53, 9.9], [-1.8, -0.06, 9.9], [-0.0, 0.0, 10.86], [-2.52, -1.46, 11.4], [-5.89, 1.29, 12.32], [-0.98, 4.45, 12.32], [-0.7, 7.36, 12.32], [-7.57, 1.46, 13.12], [0.0, 8.74, 13.74], [-6.73, 0.17, 14.54], [-1.54, 5.74, 14.54], [-6.87, 2.83, 14.54], [-2.52, 7.28, 15.44], [-7.57, 1.46, 16.03], [-3.36, -0.17, 16.92], [-0.98, 7.37, 16.92], [-3.22, 5.91, 16.92], [-2.52, 4.37, 17.73], [-2.52, 7.28, 18.34], [-4.2, -1.29, 19.14], [-1.54, -0.08, 19.14], [-1.83, 5.74, 19.14], [-0.0, 5.83, 20.04], [-2.48, 4.38, 20.64], [-0.83, 7.14, 21.54], [-6.0, 1.55, 21.51], [-0.66, 4.45, 21.57], [-2.52, 7.28, 22.4], [-0.01, 5.82, 22.93], [-1.63, 5.99, 23.68], [-4.08, -1.58, 23.68], [-1.85, -0.04, 23.67], [-0.16, 0.12, 24.6], [-7.46, -1.6, 48.62], [-3.96, 5.11, 48.63], [-7.46, 3.09, 48.63], [-1.26, 5.11, 48.54], [-4.89, -1.19, 48.67], [-1.55, 0.74, 48.67], [-4.89, 2.67, 48.67], [-1.26, 5.12, 45.83], [-5.05, -1.44, 45.98], [-1.26, 0.74, 45.98], [-5.04, 2.93, 45.98], [-2.54, -1.42, 45.03], [-6.29, 0.74, 45.03], [-2.53, 2.91, 45.03], [-6.31, -3.62, 45.05], [-2.52, 7.29, 42.37], [-6.3, 0.73, 42.37], [-2.52, 2.92, 42.37], [-6.3, 5.1, 42.37], [-3.78, 0.73, 41.49], [0.0, 7.29, 41.49], [-3.78, 5.1, 41.49], [0.0, 2.92, 41.49], [-3.78, 0.73, 38.82], [0.0, 7.29, 38.82], [-3.78, 5.1, 38.82], [0.0, 2.92, 38.82], [-5.04, 2.92, 37.93], [-1.26, 0.73, 37.93], [-5.04, -1.45, 37.93], [-1.26, 5.1, 37.93], [-5.04, 2.92, 35.26], [-1.26, 0.73, 35.26], [-5.04, -1.45, 35.26], [-1.26, 5.1, 35.26], [-6.31, 5.1, 34.38], [-2.52, 2.92, 34.38], [-6.31, 0.73, 34.38], [-2.52, 7.29, 34.38], [-6.3, 5.1, 31.71], [-2.52, 2.92, 31.71], [-6.3, 0.73, 31.71], [-2.52, 7.29, 31.71], [-0.0, 2.92, 30.84], [-3.8, 5.11, 30.82], [-0.0, 7.27, 30.82], [-3.77, 0.74, 30.82], [-0.01, 2.91, 28.18], [-3.78, 5.21, 28.15], [-0.12, 7.23, 28.15], [-3.69, 0.64, 28.15], [-1.32, 5.02, 27.18], [-5.09, -1.39, 27.18], [-1.18, 0.72, 27.18], [-5.05, 2.9, 27.44], [-5.04, 2.91, 24.86]], "largest_force_eV_per_A": 0.024}, "notes_on_the_results": {"warnings": ["Alone, the slab of AlSb has states deep in its gap, as a face that isn't fully reconstructed does. Its bare levels, the dipole and the work may therefore be far from a real surface's, and so may the line-up where the crystals hardly bond.", "Alone, the slab of AlSb has rearranged, moving an atom of Al by 3.0 Å. Its bare levels are that slab's, and the work is measured against it."]}, "run_times": ["structure search with the learned potential PET-MAD and D3 (176 atoms): 512 s on 16 vCPUs (AMD EPYC).", "r²SCAN+rVV10 potentials and edges of a bulk crystal in our DFT code, 2 runs (2 to 10 atoms): 5 to 8 s each on 16 vCPUs (AMD EPYC).", "HSE06 band edges of a bulk crystal in our DFT code, 2 runs (2 to 10 atoms): 7 to 15 s each on 16 vCPUs (AMD EPYC).", "r²SCAN+rVV10 relaxation of a slab in our DFT code, 5 runs (56 to 176 atoms): 78 to 1,337 s each on 16 vCPUs (AMD EPYC, Intel Xeon).", "r²SCAN+rVV10 single point of a slab in our DFT code, 5 runs (56 to 176 atoms): 63 to 611 s each on 16 vCPUs (Intel Xeon)."]}